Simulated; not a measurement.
{"material": "Fm-3m HfN(100) on P6₃mc BeO(11-20)", "family": "metals on semiconductors and insulators", "design": {"substrate": "BeO", "film": "HfN", "fit": 1}, "method": "One abrupt interface between two stoichiometric slabs in vacuum, at 0 K, with the film strained to the substrate. Indices are on the axes of each space group's standard setting. Each crystal was relaxed beforehand in r²SCAN+rVV10 in VASP. The learned potential PET-MAD ranked its faces and endings, and with D3 chose the arrangement, and but for magnetic metals and some other magnets set the film's thinning and inner displacements and each slab's far face, which DFT holds as they are. r²SCAN+rVV10 in our DFT code (PAW, 480 eV, dipole correction) relaxed up to 6 Å on each side of the interface, and the same atoms of each slab alone, for up to three pairs of endings. The values are those of the pair with the highest work of separation less the cost of its two cuts, which is the potential's less what the bare slabs gain in DFT. Band edges are those of the unstrained bulk crystals in HSE06, plus any spin–orbit shift from r²SCAN in VASP, lined up by the atoms' potentials in each slab's middle, and followed to the interface along any field there.", "check_against_measurements": {"summary": "The barriers were compared with published measurements on 249 pairs, whatever face was measured and with a pair's two barriers related by its measured gap, and were 0.45 eV off for electrons and 0.53 for holes (root mean square), with the largest misses on wide gaps. Their differences between two substrates under one metal beat predicting none, though for electrons only narrowly without the gaps of over 5 eV, but those between two metals on one substrate didn't: they were 0.44 eV off against 0.38, though 70% of those measured at 0.2 eV or more had the right sign. The works were compared with those of 62 pairs, mostly from liquid drops on ceramics or glass and then raised by 28% (the median by which the solid metals' calculated surface energies exceed their liquids' measured surface tensions), and were 0.76 J/m² too high on average, most of all on nitrides, SiC and diamond, and their differences were worse than predicting none (1.04 against 0.54 J/m²). The dipole is unchecked. Where two metals' barriers were calculated to differ by 0.65 eV or more, the measured difference was typically a third of that, so a ranking of metals is the calculation's, and may not hold in real contacts. The 25 electron barriers that were calculated at 0.6 eV or less, with 1.5 eV or more for holes, were 0.5 eV too low on average. About a fifth of the library was added after this comparison: most of its magnets, ordered alloys and semimetals, every crystal of over 24 atoms, and those with Pr, Nd or a noble gas. Eleven electron barriers with those metals, seven of them Cr's, were then 0.77 eV off, or 0.43 without Cr on BN, which was 2.2 eV too low. Three more were stopped unfinished.", "properties": {"electron barrier": {"bar": "missed, with an error in a change of substrate of 0.63 eV, against a bar of 0.40 and 1.31 for predicting no change", "least_change_taken_as_resolved": "0.65 eV"}, "hole barrier": {"bar": "missed, with an error in a change of substrate of 0.80 eV, against a bar of 0.40 and 1.71 for predicting no change", "least_change_taken_as_resolved": "0.8 eV"}}, "failed": {"a barrier's change between two metals on one substrate": "an error of 0.44 eV, against a bar of 0.40 and 0.38 for predicting no change", "work of separation": "an error in a change of 1.04 J/m², against a bar of 0.45 and 0.54 for predicting no change"}}, "known_limit": "Against measurements of liquid metals on crystals with a gap, this method's works of separation did worse than predicting no change. They are those of ideal, clean faces, and can be many times the measured ones, above all on diamond, SiC and nitrides.", "warnings": ["Nothing tests how far the two crystals would react in time, or whether this interface could be grown. Other faces, endings or oxygen contents can give very different values."], "substrate": {"formula": "BeO", "space_group": "P6_3mc", "lattice_lengths_A": [2.689, 2.689, 4.366], "face": "(11-20)", "cells_in_the_ending": 1, "outer_planes_before_relaxing": "Be₂O₂, Be₂O₂ at 1.3 Å, Be₂O₂ at 2.7 Å", "on_the_relaxed_bare_face": "each element's outermost atom lies at a depth of 0.0 Å for O and 0.2 Å for Be", "hse06_gap_eV": 9.59, "r2scan_rvv10_gap_without_spin_orbit_coupling_eV": 8.51, "spin_orbit_coupling_included": false, "bare_ionisation_energy_eV": 8.56, "bare_electron_affinity_eV": -1.04}, "film": {"formula": "HfN", "space_group": "Fm-3m", "lattice_lengths_A": [4.514, 4.514, 4.514], "face": "(100)", "cells_in_the_ending": 1, "outer_planes_before_relaxing": "HfN, HfN at 2.3 Å", "on_the_relaxed_bare_face": "each element's outermost atom lies at a depth of 0.0 Å for N and 0.2 Å for Hf", "note": "The lattice lengths are the unstrained crystal's, and the bare levels the strained film's.", "bare_work_function_eV": 2.21}, "fit": "2 cells of HfN(100) on 1 of BeO(11-20), with [010] along [0001], in 20.3 Å² and 72 atoms; the film is strained by +3.2% and −3.3% in the plane and +0.3% along its normal", "values": {"electron_barrier_eV": 4.19, "hole_barrier_eV": 5.4, "work_of_separation_J_per_m2": 2.67, "shortest_distance_across_A": 1.85, "interface_dipole_eV": -0.94}, "standard_errors": {}, "definitions": {"electron_barrier_eV": "The substrate's conduction edge less the Fermi level.", "hole_barrier_eV": "The Fermi level less the substrate's valence edge.", "work_of_separation_J_per_m2": "The energy to part the interface into two relaxed slabs, with the film still strained.", "shortest_distance_across_A": "The shortest distance between an atom of the substrate and one of the film.", "interface_dipole_eV": "How far joining raises the film's levels against the substrate's, from where a common vacuum level puts them."}, "search": ["the learned potential PET-MAD, with D3's dispersion, relaxed 32 placings, and has a work of separation of 2.80 J/m² for this one", "BeO ends, before relaxing and in one cell of its face, in Be₂O₂, Be₂O₂ at 1.3 Å, Be₂O₂ at 2.7 Å", "HfN ends, before relaxing and in one cell of its face, in HfN, HfN at 2.3 Å"], "other_endings": [], "bonding": "shortest distance across 1.85 Å (N–Be, the film's atom first); contacts within 1.17 times their covalent radii and 0.7 Å of both atoms' shortest: N–Be 9.8 per nm² at 1.85 Å, Hf–O 9.8 per nm² at 2.16 Å", "structure": {"cell_A": [[4.366, 0.0, 0.0], [0.0, 4.657, 0.0], [0.0, 0.0, 43.2]], "symbols": "Be Be O O Be Be O O Be Be O O Be Be O O Be Be O O Be Be O O Be Be O O Be Be O O Be Be O O Be Be O O Be Be O O Be Be O O Hf N Hf N Hf N Hf N Hf N Hf N Hf N Hf N Hf N Hf N Hf N Hf N", "substrate_atoms": 48, "positions_from_the_learned_potential_A": [[4.26, 0.61, 7.74], [2.07, 4.05, 7.74], [2.76, 0.76, 7.56], [0.57, 3.9, 7.56], [0.0, 3.09, 8.83], [2.19, 1.57, 8.83], [2.72, 3.11, 8.86], [0.54, 1.55, 8.86], [4.36, 0.77, 10.23], [2.18, 3.89, 10.23], [2.72, 0.78, 10.22], [0.53, 3.88, 10.22], [4.37, 3.1, 11.55], [2.18, 1.55, 11.55], [2.72, 3.1, 11.55], [0.53, 1.55, 11.55], [4.37, 0.78, 12.9], [2.18, 3.88, 12.9], [2.72, 0.78, 12.9], [0.53, 3.88, 12.9], [4.37, 3.1, 14.24], [2.18, 1.55, 14.24], [2.72, 3.1, 14.24], [0.53, 1.55, 14.24], [4.37, 0.78, 15.59], [2.18, 3.88, 15.59], [2.72, 0.78, 15.59], [0.53, 3.88, 15.59], [4.37, 3.1, 16.93], [2.18, 1.55, 16.93], [2.72, 3.1, 16.93], [0.53, 1.55, 16.93], [4.36, 0.78, 18.25], [2.18, 3.88, 18.25], [2.72, 0.77, 18.29], [0.54, 3.88, 18.29], [4.36, 3.1, 19.59], [2.18, 1.56, 19.59], [2.72, 3.1, 19.61], [0.54, 1.55, 19.61], [4.36, 0.76, 20.92], [2.18, 3.89, 20.92], [2.73, 0.77, 20.98], [0.54, 3.89, 20.98], [4.36, 3.08, 22.24], [2.17, 1.58, 22.24], [2.74, 3.09, 22.22], [0.55, 1.56, 22.22], [2.5, 1.17, 35.43], [2.5, 3.5, 35.64], [2.5, 3.5, 33.27], [2.5, 1.17, 33.29], [2.5, 1.17, 31.02], [2.5, 3.5, 31.02], [2.5, 3.49, 28.74], [2.5, 1.16, 28.77], [2.5, 1.18, 26.49], [2.5, 3.51, 26.52], [2.51, 3.51, 24.31], [2.52, 1.14, 24.1], [0.32, 3.5, 35.43], [0.32, 1.17, 35.64], [0.32, 1.17, 33.27], [0.32, 3.5, 33.29], [0.32, 3.5, 31.02], [0.32, 1.17, 31.02], [0.32, 1.18, 28.74], [0.32, 3.5, 28.77], [0.32, 3.49, 26.49], [0.32, 1.15, 26.52], [0.33, 1.14, 24.31], [0.33, 3.52, 24.1]], "relaxed_positions_A": [[4.26, 0.61, 7.74], [2.07, 4.05, 7.74], [2.76, 0.76, 7.56], [0.57, 3.9, 7.56], [0.0, 3.09, 8.83], [2.19, 1.57, 8.83], [2.72, 3.11, 8.86], [0.54, 1.55, 8.86], [4.36, 0.77, 10.23], [2.18, 3.89, 10.23], [2.72, 0.78, 10.22], [0.53, 3.88, 10.22], [4.37, 3.1, 11.55], [2.18, 1.55, 11.55], [2.72, 3.1, 11.55], [0.53, 1.55, 11.55], [4.37, 0.78, 12.9], [2.18, 3.88, 12.9], [2.72, 0.78, 12.9], [0.53, 3.88, 12.9], [4.37, 3.1, 14.24], [2.18, 1.55, 14.24], [2.72, 3.1, 14.24], [0.53, 1.55, 14.24], [4.37, 0.78, 15.59], [2.18, 3.88, 15.59], [2.72, 0.78, 15.59], [0.53, 3.88, 15.59], [4.37, 3.1, 16.93], [2.18, 1.55, 16.93], [2.72, 3.1, 16.93], [0.53, 1.55, 16.93], [4.36, 0.78, 18.27], [2.18, 3.88, 18.27], [2.72, 0.78, 18.28], [0.53, 3.88, 18.28], [4.36, 3.1, 19.62], [2.18, 1.56, 19.62], [2.72, 3.11, 19.61], [0.53, 1.55, 19.61], [4.36, 0.77, 20.95], [2.18, 3.89, 20.95], [2.72, 0.77, 20.98], [0.54, 3.89, 20.98], [4.36, 3.09, 22.3], [2.18, 1.57, 22.3], [2.74, 3.09, 22.22], [0.56, 1.57, 22.22], [2.49, 1.16, 35.41], [2.49, 3.49, 35.62], [2.49, 3.49, 33.25], [2.49, 1.16, 33.27], [2.49, 1.16, 31.0], [2.49, 3.49, 31.0], [2.49, 3.49, 28.69], [2.49, 1.17, 28.79], [2.49, 1.15, 26.51], [2.49, 3.48, 26.5], [2.49, 3.52, 24.32], [2.5, 1.14, 24.07], [0.31, 3.49, 35.41], [0.31, 1.16, 35.62], [0.31, 1.17, 33.25], [0.31, 3.49, 33.27], [0.31, 3.49, 31.0], [0.31, 1.16, 31.0], [0.31, 1.16, 28.69], [0.31, 3.49, 28.79], [0.31, 3.51, 26.51], [0.3, 1.18, 26.5], [0.31, 1.13, 24.32], [0.32, 3.52, 24.07]], "largest_force_eV_per_A": 0.056}, "run_times": ["structure search with the learned potential PET-MAD and D3 (72 atoms): 165 s on 16 vCPUs (AMD EPYC).", "r²SCAN+rVV10 potentials and edges of a bulk crystal in our DFT code (4 atoms): 3 s on 16 vCPUs (AMD EPYC).", "HSE06 band edges of a bulk crystal in our DFT code (4 atoms): 4 s on 16 vCPUs (AMD EPYC).", "r²SCAN+rVV10 relaxation of a slab in our DFT code, 2 runs (48 to 72 atoms): 34 to 144 s each on 16 vCPUs (AMD EPYC).", "r²SCAN+rVV10 single point of a slab in our DFT code, 3 runs (24 to 72 atoms): 24 to 92 s each on 16 vCPUs (AMD EPYC).", "r²SCAN+rVV10 relaxation of a slab in our DFT code (24 atoms): 93 s on 16 vCPUs (AMD EPYC)."]}